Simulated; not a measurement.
{"formula": "Cs3AlTi2O7", "space_group": "C2/c", "property": "band gap", "method": {"name": "HSE06, without phonons or spin–orbit coupling, but for the values that name the coupling", "program": "dft"}, "notes": ["Coordinates of k are in the reciprocal axes of the conventional cell."], "values": {"band_gap_eV": 5.91, "gap_type": "indirect", "valence_top_at": "zone-boundary point k = (0.5, 0.5, 0)", "conduction_bottom_at": "Γ", "least_direct_gap_eV": 6.03, "least_direct_gap_at": "Γ", "band_gap_with_spin_orbit_eV": 5.91}, "structure": {"cell": {"a": 9.968, "b": 17.187, "c": 7.949, "beta": 128.25}, "sites": [["Cs", "4e", 0, 0.2345, 0.25], ["Cs", "8f", 0.2263, 0.4441, 0.2561], ["Al", "4e", 0, 0.814, 0.25], ["Ti", "8f", 0.1734, 0.3483, 0.7634], ["O", "4e", 0, 0.6021, 0.25], ["O", "8f", 0.1196, 0.1262, 0.9789], ["O", "8f", 0.1374, 0.2428, 0.7305], ["O", "8f", 0.1669, 0.3821, 0.5531]], "relaxed_in": "r²SCAN", "starting_structure": "a guess, made by putting other elements into another crystal's structure, and relaxing or resizing it with learned potentials"}, "ground_state": {"method": "r²SCAN", "program": "dft", "energy_above_hull_meV_per_atom": 0, "band_gap_eV": 4.98, "magnetic_order": "none"}, "notes_on_the_results": {"notes": ["Spin–orbit coupling doesn't change the gap in r²SCAN on this structure, and so is taken not to change HSE06's."], "on_the_method": {"known_error": "In our tests on 35 oxides of early transition metals to which it gave over 4 eV, HSE06's gap was always wider than the measured one, mostly an edge of absorption, by 1.0 eV on average."}}, "run_times": {"this_property": ["HSE06 single point with band energies (26 atoms, 12 k-points, bands at 3 k-points): 24 s on 16 vCPUs (Intel Xeon).", "r²SCAN+SOC single point with band energies (26 atoms, 3×3×3 k-mesh, with a search for the band edges over many further k-points): 33 s on 16 vCPUs (Intel Xeon).", "Together these used 15 vCPU-minutes.", "Of these, the runs added for a study of the band edges with spin–orbit coupling (methods run: r²SCAN+SOC) used 8.8 vCPU-minutes.", "A calculation may also rest on runs that weren't added for it."]}}